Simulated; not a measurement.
{"formula": "Ba4Sb2SiS11", "space_group": "Cmc2_1", "property": "orbital make-up of the electronic states", "method": {"name": "r²SCAN+rVV10, with Löwdin's projections of the states", "program": "our DFT code", "known_error": "In our tests on 61 crystals, our DFT code and VASP agreed within 0.05 eV on a centre and 1 point on a share nine times in ten, but another choice of orbitals often changes a share by 10 to 60% of itself, and typically moves a centre by 0.1 eV, or by 0.3 for an early metal's d and 0.7 for a metal's p."}, "notes": ["Our DFT code projects the states on free atoms' orbitals, made orthogonal by Löwdin's method, and our own script averages over energy, so counts and shares are approximate.", "A shell's centre is the mean energy of the middle 80% of its filled states, over all its element's atoms, and its marks are the means around their 10% and 90% points. Its count includes its share of the bonds, so a formally empty shell has one too.", "Energies are from the valence-band top, and states are counted down to −17 eV. A shell may have gaps between its marks, so its centre is a mean and needn't be a level. Weight in a distant band can pull a mark far out, and the centre too.", "The shares of the highest filled and the lowest empty state are means over any states that are degenerate with them. Those within 0.3 eV can differ, since a flatter band nearby can outweigh that state.", "The rest of the states lies in shells that aren't named, such as most elements' outer s, or in no orbital, as between the atoms. Most metals' empty p shells aren't projected on, so their neighbours' counts and shares take in part of that weight.", "The empty d shell of Ba is projected on for the shares, and not for the counts.", "The d shell of Ba is wide enough to take in part of the neighbours' states, so its weight in the filled states can be too high.", "These states are calculated without spin–orbit coupling, which would split Ba 5p and Sb 5p.", "The remaining notes are on the crystal's structure and ground state.", "The gap in r²SCAN+rVV10 is typically 20 to 30% too narrow, by our tests."], "structure": {"cell": {"a": 9.096, "b": 24.619, "c": 8.381}, "sites": [["Ba", "8b", 0.2462, 0.0391, 0], ["Ba", "8b", 0.2479, 0.2906, 0.2609], ["Sb", "4a", 0, 0.1481, 0.3294], ["Sb", "4a", 0, 0.3565, 0.8244], ["Si", "4a", 0, 0.4207, 0.1677], ["S", "4a", 0, 0.024, 0.2773], ["S", "4a", 0, 0.0522, 0.6583], ["S", "4a", 0, 0.112, 0.8347], ["S", "4a", 0, 0.2325, 0.4834], ["S", "4a", 0, 0.271, 0.9639], ["S", "4a", 0, 0.3761, 0.3814], ["S", "4a", 0, 0.4966, 0.7394], ["S", "8b", 0.1853, 0.4014, 0.0228], ["S", "8b", 0.213, 0.1641, 0.155]], "relaxed_in": "r²SCAN+rVV10", "starting_structure": "a guess, made by putting other elements into another crystal's structure, and relaxing or resizing it with learned potentials"}, "values": {"filled_shells": {"Ba 5p": {"electrons_per_atom": 6.0, "centre_eV": -12.59, "lower_mark_eV": -13.4, "upper_mark_eV": -11.9}, "Sb 5s": {"electrons_per_atom": 1.8, "centre_eV": -8.37, "lower_mark_eV": -13.5, "upper_mark_eV": -1.4}, "Sb 5p": {"electrons_per_atom": 2.5, "centre_eV": null, "lower_mark_eV": null, "upper_mark_eV": -1.3}, "Si 3p": {"electrons_per_atom": 2.3, "centre_eV": null, "lower_mark_eV": null, "upper_mark_eV": -3.3}, "S 3p": {"electrons_per_atom": 4.8, "centre_eV": -2.68, "lower_mark_eV": -6.0, "upper_mark_eV": -1.0}}, "shares_within_0.3_eV_of_the_valence_band_top_percent": {"S 3p": 88, "Ba 5d": 5, "Sb 5p": 2, "Sb 5s": 1, "the rest": 4}, "shares_within_0.3_eV_of_the_conduction_band_bottom_percent": {"S 3p": 43, "Ba 5d": 19, "Sb 5p": 18, "Sb 5s": 3, "Si 3p": 1, "the rest": 17}, "shares_of_the_highest_filled_state_percent": {"S 3p": 94, "Ba 5d": 2, "Sb 5p": 1, "the rest": 3}, "shares_of_the_lowest_empty_state_percent": {"Ba 5d": 48, "S 3p": 29, "Sb 5p": 9, "Si 3p": 1, "the rest": 13}}, "ground_state": {"method": "r²SCAN+rVV10", "program": "our DFT code", "energy_above_hull_meV_per_atom": 0, "magnetic_order": "none"}, "notes_on_the_results": {"notes": ["Part of Sb 5p lies far down, among the s bands, which pull its lower mark down to −12.3 eV, and can pull its centre too, which comes out at −4.38 eV, so neither is given as a value.", "Part of Si 3p lies far down, among the s bands, which pull its lower mark down to −13.6 eV, and can pull its centre too, which comes out at −7.60 eV, so neither is given as a value.", "The highest energy at which Ba 5p holds most of the states is −11.88 eV, with no empty range between that and the next filled states."]}, "run_times": {"this_property": ["Our DFT code, r²SCAN+rVV10 single point with density of states, 2 runs (36 atoms, 3×3×3 k-mesh, 7×7×7 k-mesh for the density of states): 3.6 to 4.2 min each on 16 vCPUs (AMD EPYC).", "Of these, the runs added for the analysis of the shells (methods run: r²SCAN+rVV10) used 67 vCPU-minutes.", "Of these, the runs added for the analysis of the band edges (methods run: r²SCAN+rVV10) used 58 vCPU-minutes.", "A calculation may also rest on runs that weren't added for it."]}}